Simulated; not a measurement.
{"material": "Pm-3m CsPbF₃(100) on I4/mmm Ca₄Sb₂O(001)", "family": "junctions of semiconductors and insulators", "design": {"substrate": "Ca4Sb2O", "film": "CsPbF3", "fit": 1}, "method": "One abrupt interface between two stoichiometric slabs in vacuum, at 0 K, with the film strained to the substrate. Indices are on the axes of each space group's standard setting. Each crystal was relaxed beforehand in r²SCAN+rVV10 in VASP. The learned potential PET-MAD ranked its faces and endings, and with D3 chose the arrangement, and but for magnetic metals and some other magnets set the film's thinning and inner displacements and each slab's far face, which DFT holds as they are. r²SCAN+rVV10 in our DFT code (PAW, 480 eV, dipole correction) relaxed up to 6 Å on each side of the interface, and the same atoms of each slab alone, for up to three pairs of endings. The values are those of the pair with the highest work of separation less the cost of its two cuts, which is the potential's less what the bare slabs gain in DFT. Band edges are those of the unstrained bulk crystals in HSE06, plus any spin–orbit shift, lined up by the atoms' potentials in each slab's middle, and followed to the interface along any field there. The spin–orbit shifts of CsPbF₃ are HSE06's own, on that build. They're how far the whole zone's edges move, against the mean potential, when the coupling is turned on. The spin–orbit shifts of Ca₄Sb₂O are from r²SCAN in VASP.", "check_against_measurements": {"summary": "The valence offsets were compared with published measurements on 103 pairs, whatever face was measured, and the conduction offsets on 40, many of them derived from measured gaps. They were 0.91 and 0.93 eV off (root mean square). Half of the valence offsets were within 0.38 eV, but 19 missed by over 1 eV, and the worst by 3.9 eV. Sorted afterwards, those with a face that is said to be made neutral by a partly filled plane, or with a warning of a field, did no better than predicting no change, and those with a gap of over 6 eV were about 1.2 eV off. The work and the dipole are unchecked. About a fifth of the library was added after this comparison: most of its magnets, ordered alloys and semimetals, every crystal of over 24 atoms, and those with Pr, Nd or a noble gas.", "properties": {"valence offset": {"bar": "missed, with a mean error in a change of 0.92 eV, against a bar of 0.35 and 1.76 for predicting no change", "least_change_taken_as_resolved": "0.95 eV"}, "conduction offset": {"bar": "missed, with a mean error in a change of 0.70 eV, against a bar of 0.35 and 1.42 for predicting no change", "least_change_taken_as_resolved": "0.95 eV"}}}, "known_limit": "Our DFT code often warns that a k-mesh, which is shifted off Γ, lacks the crystal's symmetry. For 107 bulk crystals with that warning, the HSE06 gaps were within 0.1 eV of VASP's. Its effect on the slabs is untested.", "warnings": ["Nothing tests how far the two crystals would react in time, or whether this interface could be grown. Other faces, endings or oxygen contents can give very different values."], "caution": "Some of these results are doubtful; see the notes after them.", "substrate": {"formula": "Ca4Sb2O", "space_group": "I4/mmm", "lattice_lengths_A": [4.679, 4.679, 16.253], "face": "(001)", "cells_in_the_ending": 1, "outer_planes_before_relaxing": "Ca, Sb at 0.4 Å, Ca₂O at 2.7 Å", "on_the_relaxed_bare_face": "each element's outermost atom lies at a depth of 0.0 Å for Ca, 0.2 Å for Sb and 2.5 Å for O", "hse06_gap_eV": 1.36, "r2scan_rvv10_gap_without_spin_orbit_coupling_eV": 1.24, "spin_orbit_coupling_included": true, "bare_ionisation_energy_eV": 4.02, "bare_electron_affinity_eV": 2.66}, "film": {"formula": "CsPbF3", "space_group": "Pm-3m", "lattice_lengths_A": [4.801, 4.801, 4.801], "face": "(100)", "cells_in_the_ending": 1, "outer_planes_before_relaxing": "CsF, PbF₂ at 2.4 Å", "on_the_relaxed_bare_face": "each element's outermost atom lies at a depth of 0.0 Å for F, 0.1 Å for Cs and 2.3 Å for Pb", "note": "The lattice lengths are the unstrained crystal's, and the bare levels the strained film's.", "hse06_gap_eV": 2.59, "r2scan_rvv10_gap_without_spin_orbit_coupling_eV": 3.04, "spin_orbit_coupling_included": true, "bare_ionisation_energy_eV": 3.76, "bare_electron_affinity_eV": 1.17}, "fit": "1 cell of CsPbF₃(100) on 1 of Ca₄Sb₂O(001), with [001] along [010], in 21.9 Å² and 41 atoms; the film is strained by −2.5% and −2.5% in the plane and +1.2% along its normal", "values": {"valence_offset_eV": -2.67, "conduction_offset_eV": -1.44, "work_of_separation_J_per_m2": 0.83, "shortest_distance_across_A": 2.29, "interface_dipole_eV": -2.93, "alignment": "a broken gap (type III), with the lower conduction edge in CsPbF₃ and the higher valence edge in Ca₄Sb₂O"}, "standard_errors": {}, "definitions": {"valence_offset_eV": "The film's valence edge less the substrate's.", "conduction_offset_eV": "The film's conduction edge less the substrate's.", "work_of_separation_J_per_m2": "The energy to part the interface into two relaxed slabs, with the film still strained.", "shortest_distance_across_A": "The shortest distance between an atom of the substrate and one of the film.", "interface_dipole_eV": "How far joining raises the film's levels against the substrate's, from where a common vacuum level puts them."}, "search": ["the learned potential PET-MAD, with D3's dispersion, relaxed 32 placings of 2 pairs of endings, and has a work of separation of 0.94 J/m² for this one", "Ca₄Sb₂O ends, before relaxing and in one cell of its face, in Ca, Sb at 0.4 Å, Ca₂O at 2.7 Å", "CsPbF₃ ends, before relaxing and in one cell of its face, in CsF, PbF₂ at 2.4 Å"], "other_endings": ["in the same DFT with CsPbF₃ ending in PbF₂, CsF at 2.4 Å, which ranks 0.18 J/m² behind: valence offset −1.37 eV, conduction offset −0.14 eV, dipole −0.62 eV and work of separation 0.64 J/m², with a bare ionisation energy of 4.77 eV for CsPbF₃ and F–Ca nearest across (its joined cell's furthest atom, of F, moved 0.95 Å)"], "bonding": "shortest distance across 2.29 Å (F–Ca, the film's atom first); contacts within 1.17 times their covalent radii and 0.7 Å of both atoms' shortest: F–Ca 4.6 per nm² at 2.29 Å, Cs–Sb 4.6 per nm² at 3.50 Å", "structure": {"cell_A": [[4.679, 0.0, 0.0], [0.0, 4.679, 0.0], [0.0, 0.0, 56.0]], "symbols": "Ca Sb Ca Ca O Sb Ca Ca Sb Ca Ca O Sb Ca Ca Sb Ca Ca O Sb Ca Pb F F Cs F Pb F F Cs F Pb F F Cs F Pb F F Cs F", "substrate_atoms": 21, "positions_from_the_learned_potential_A": [[0.0, 4.68, 7.51], [2.34, 2.34, 7.75], [2.34, 4.68, 10.04], [0.0, 2.34, 10.04], [4.68, 4.68, 9.98], [2.34, 2.34, 12.31], [4.68, 4.68, 12.73], [2.34, 2.34, 15.48], [4.68, 4.68, 15.9], [4.68, 2.34, 18.17], [2.34, 4.68, 18.17], [2.34, 2.34, 18.17], [4.68, 4.68, 20.43], [2.34, 2.34, 20.85], [0.0, 0.0, 23.61], [2.34, 2.34, 24.03], [2.34, 4.68, 26.27], [0.0, 2.33, 26.27], [0.0, 4.68, 26.18], [2.34, 2.34, 28.54], [0.01, 4.66, 29.11], [0.06, 4.24, 48.49], [0.05, 1.9, 48.03], [2.4, 4.24, 48.03], [2.41, 1.9, 46.08], [0.06, 4.24, 46.26], [0.11, 4.24, 43.73], [4.64, 1.9, 43.75], [2.47, 4.24, 43.77], [2.42, 1.9, 41.31], [0.06, 4.24, 41.29], [0.11, 4.24, 38.87], [4.64, 1.9, 38.89], [2.47, 4.24, 38.92], [2.42, 1.9, 36.45], [0.06, 4.24, 36.43], [0.07, 4.24, 34.12], [0.04, 1.86, 34.42], [2.42, 4.26, 34.39], [2.4, 1.9, 32.09], [0.01, 0.07, 31.33]], "relaxed_positions_A": [[0.0, 4.68, 7.51], [2.34, 2.34, 7.75], [2.34, 4.68, 10.04], [0.0, 2.34, 10.04], [4.68, 4.68, 9.98], [2.34, 2.34, 12.31], [4.68, 4.68, 12.73], [2.34, 2.34, 15.48], [4.68, 4.68, 15.9], [4.68, 2.34, 18.17], [2.34, 4.68, 18.17], [2.34, 2.34, 18.17], [4.68, 4.68, 20.43], [2.34, 2.34, 20.85], [0.0, 0.0, 23.61], [2.34, 2.34, 24.03], [2.34, 4.69, 26.29], [0.0, 2.35, 26.29], [0.0, 4.69, 26.28], [2.34, 2.36, 28.55], [0.01, 4.67, 29.05], [0.04, 4.2, 48.38], [0.03, 1.86, 47.92], [2.38, 4.2, 47.92], [2.38, 1.86, 45.97], [0.04, 4.2, 46.15], [0.08, 4.2, 43.62], [4.62, 1.86, 43.64], [2.44, 4.2, 43.66], [2.4, 1.86, 41.2], [0.04, 4.2, 41.18], [0.08, 4.2, 38.76], [4.62, 1.86, 38.78], [2.44, 4.2, 38.81], [2.4, 1.86, 36.34], [0.04, 4.2, 36.32], [0.05, 4.19, 33.99], [0.05, 1.79, 34.38], [2.39, 4.24, 34.36], [2.38, 1.86, 32.02], [0.01, 0.08, 31.33]], "largest_force_eV_per_A": 0.028}, "notes_on_the_results": {"warnings": ["The gap is broken only by edges that were corrected afterwards, with no charge allowed to follow.", "The comparison with measurements had no search of the whole zone, and took every spin–orbit shift from r²SCAN, so it doesn't test how the edges of CsPbF₃ are found here."]}, "run_times": ["structure search with the learned potential PET-MAD and D3 (41 atoms): 110 s on 16 vCPUs (Intel Xeon).", "r²SCAN+rVV10 potentials and edges of a bulk crystal in our DFT code, 2 runs (5 to 7 atoms): 5 to 9 s each on 16 vCPUs (AMD EPYC).", "HSE06 band edges of a bulk crystal in our DFT code, 2 runs (5 to 7 atoms): 5 to 9 s each on 16 vCPUs (AMD EPYC).", "r²SCAN+rVV10 relaxation of a slab in our DFT code, 5 runs (20 to 41 atoms): 22 to 216 s each on 16 vCPUs (AMD EPYC, Intel Xeon).", "r²SCAN+rVV10 single point of a slab in our DFT code, 5 runs (20 to 41 atoms): 14 to 101 s each on 16 vCPUs (AMD EPYC, Intel Xeon).", "HSE06 band edges of Ca₄Sb₂O, at listed points and over the zone, in our DFT code (7 atoms): 13 s on 16 vCPUs (Intel Xeon).", "HSE06 band edges of CsPbF₃, at listed points and over the zone, in our DFT code (5 atoms): 9 s on 16 vCPUs (AMD EPYC).", "HSE06 band edges of CsPbF₃ over the zone, without and with spin–orbit coupling, each started from r²SCAN, in our DFT code (5 atoms): 24 s on 16 vCPUs (Intel Xeon)."]}